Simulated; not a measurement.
{"material": "P6/mmm YGa₂(10-11) on P6₃/m Si₃N₄(10-10)", "family": "metals on semiconductors and insulators", "design": {"substrate": "Si3N4", "film": "YGa2", "fit": 1}, "method": "One abrupt interface between two stoichiometric slabs in vacuum, at 0 K, with the film strained to the substrate. Indices are on the axes of each space group's standard setting. Each crystal was relaxed beforehand in r²SCAN+rVV10 in VASP. The learned potential PET-MAD ranked its faces and endings, and with D3 chose the arrangement, and but for magnetic metals and some other magnets set the film's thinning and inner displacements and each slab's far face, which DFT holds as they are. r²SCAN+rVV10 in our DFT code (PAW, 480 eV, dipole correction) relaxed up to 6 Å on each side of the interface, and the same atoms of each slab alone, for up to three pairs of endings. The values are those of the pair with the highest work of separation less the cost of its two cuts, which is the potential's less what the bare slabs gain in DFT. Band edges are those of the unstrained bulk crystals in HSE06, plus any spin–orbit shift from r²SCAN in VASP, lined up by the atoms' potentials in each slab's middle, and followed to the interface along any field there.", "check_against_measurements": {"summary": "The barriers were compared with published measurements on 249 pairs, whatever face was measured and with a pair's two barriers related by its measured gap, and were 0.45 eV off for electrons and 0.53 for holes (root mean square), with the largest misses on wide gaps. Their differences between two substrates under one metal beat predicting none, though for electrons only narrowly without the gaps of over 5 eV, but those between two metals on one substrate didn't: they were 0.44 eV off against 0.38, though 70% of those measured at 0.2 eV or more had the right sign. The works were compared with those of 62 pairs, mostly from liquid drops on ceramics or glass and then raised by 28% (the median by which the solid metals' calculated surface energies exceed their liquids' measured surface tensions), and were 0.76 J/m² too high on average, most of all on nitrides, SiC and diamond, and their differences were worse than predicting none (1.04 against 0.54 J/m²). The dipole is unchecked. Where two metals' barriers were calculated to differ by 0.65 eV or more, the measured difference was typically a third of that, so a ranking of metals is the calculation's, and may not hold in real contacts. The 25 electron barriers that were calculated at 0.6 eV or less, with 1.5 eV or more for holes, were 0.5 eV too low on average. About a fifth of the library was added after this comparison: most of its magnets, ordered alloys and semimetals, every crystal of over 24 atoms, and those with Pr, Nd or a noble gas. Eleven electron barriers with those metals, seven of them Cr's, were then 0.77 eV off, or 0.43 without Cr on BN, which was 2.2 eV too low. Three more were stopped unfinished.", "properties": {"electron barrier": {"bar": "missed, with an error in a change of substrate of 0.63 eV, against a bar of 0.40 and 1.31 for predicting no change", "least_change_taken_as_resolved": "0.65 eV"}, "hole barrier": {"bar": "missed, with an error in a change of substrate of 0.80 eV, against a bar of 0.40 and 1.71 for predicting no change", "least_change_taken_as_resolved": "0.8 eV"}}, "failed": {"a barrier's change between two metals on one substrate": "an error of 0.44 eV, against a bar of 0.40 and 0.38 for predicting no change", "work of separation": "an error in a change of 1.04 J/m², against a bar of 0.45 and 0.54 for predicting no change"}}, "known_limit": "Against measurements of liquid metals on crystals with a gap, this method's works of separation did worse than predicting no change. They are those of ideal, clean faces, and can be many times the measured ones, above all on diamond, SiC and nitrides.", "warnings": ["Nothing tests how far the two crystals would react in time, or whether this interface could be grown. Other faces, endings or oxygen contents can give very different values."], "caution": "Some of these results are doubtful; see the notes after them.", "substrate": {"formula": "Si3N4", "space_group": "P6_3/m", "lattice_lengths_A": [7.597, 7.597, 2.903], "face": "(10-10)", "cells_in_the_ending": 1, "outer_planes_before_relaxing": "Si, N₃ at 0.6 Å, Si at 1.1 Å, Si at 1.5 Å", "on_the_relaxed_bare_face": "each element's outermost atom lies at a depth of 0.0 Å for N and 0.1 Å for Si", "hse06_gap_eV": 5.79, "r2scan_rvv10_gap_without_spin_orbit_coupling_eV": 4.97, "spin_orbit_coupling_included": false, "bare_ionisation_energy_eV": 7.54, "bare_electron_affinity_eV": 1.75}, "film": {"formula": "YGa2", "space_group": "P6/mmm", "lattice_lengths_A": [4.164, 4.164, 4.111], "face": "(10-11)", "cells_in_the_ending": 1, "outer_planes_before_relaxing": "Ga, Y at 0.5 Å, Ga at 0.9 Å, Ga at 2.7 Å", "on_the_relaxed_bare_face": "each element's outermost atom lies at a depth of 0.0 Å for Ga and 0.4 Å for Y", "note": "The lattice lengths are the unstrained crystal's, and the bare levels the strained film's.", "bare_work_function_eV": 4.17}, "fit": "2 cells of YGa₂(10-11) on 2 of Si₃N₄(10-10), with [11-2-3] along [0001], in 44.1 Å² and 114 atoms; the film is strained by −0.7% and −2.4% in the plane and +1.3% along its normal", "values": {"electron_barrier_eV": 3.06, "hole_barrier_eV": 2.73, "work_of_separation_J_per_m2": 2.45, "shortest_distance_across_A": 2.13, "interface_dipole_eV": -0.64}, "standard_errors": {}, "definitions": {"electron_barrier_eV": "The substrate's conduction edge less the Fermi level.", "hole_barrier_eV": "The Fermi level less the substrate's valence edge.", "work_of_separation_J_per_m2": "The energy to part the interface into two relaxed slabs, with the film still strained.", "shortest_distance_across_A": "The shortest distance between an atom of the substrate and one of the film.", "interface_dipole_eV": "How far joining raises the film's levels against the substrate's, from where a common vacuum level puts them."}, "search": ["the learned potential PET-MAD, with D3's dispersion, relaxed 32 placings, and has a work of separation of 2.64 J/m² for this one", "Si₃N₄ ends, before relaxing and in one cell of its face, in Si, N₃ at 0.6 Å, Si at 1.1 Å, Si at 1.5 Å", "YGa₂ ends, before relaxing and in one cell of its face, in Ga, Y at 0.5 Å, Ga at 0.9 Å, Ga at 2.7 Å"], "other_endings": [], "bonding": "shortest distance across 2.13 Å (Ga–N, the film's atom first); contacts within 1.17 times their covalent radii and 0.7 Å of both atoms' shortest: Ga–N 4.5 per nm² at 2.13–2.14 Å, Ga–Si 4.5 per nm² at 2.44–2.60 Å, Y–N 9.1 per nm² at 2.45–2.66 Å, Y–Si 6.8 per nm² at 2.95–3.13 Å", "structure": {"cell_A": [[-5.805, 0.0, 0.0], [-2.903, -7.597, 0.0], [0.0, 0.0, 44.8]], "symbols": "Si N N N Si Si N N Si Si N N N Si Si N N N Si Si N N Si Si N N N Si Si N N N Si Si N N Si Si N N N Si Si N N N Si Si N N Si Si N N N Si Si N N N Si Si N N Si Si N N N Si Si N N N Si Si N N Si Si N N N Si Ga Y Ga Ga Y Ga Ga Y Ga Ga Y Ga Ga Y Ga Ga Y Ga Ga Y Ga Ga Y Ga Ga Y Ga Ga Y Ga", "substrate_atoms": 84, "positions_from_the_learned_potential_A": [[-5.08, -0.23, 6.86], [-3.63, -3.8, 6.68], [-3.63, -1.03, 6.8], [-5.08, -6.21, 6.98], [-3.63, -5.27, 7.39], [-3.63, -2.59, 7.75], [-5.08, -2.32, 8.71], [-3.63, -5.25, 9.14], [-5.08, -5.19, 10.09], [-5.08, -2.2, 10.45], [-3.63, -1.36, 10.89], [-5.08, -6.58, 11.1], [-5.08, -3.79, 11.11], [-3.63, -7.38, 11.6], [-5.08, -4.01, 12.83], [-3.63, -0.0, 13.31], [-3.63, -4.82, 13.33], [-5.08, -2.43, 13.53], [-3.63, -1.59, 13.98], [-3.63, -6.22, 14.35], [-5.08, -6.19, 15.3], [-3.63, -1.41, 15.71], [-5.08, -1.38, 16.65], [-5.08, -6.0, 17.03], [-3.63, -5.17, 17.48], [-5.08, -2.78, 17.68], [-5.08, -7.6, 17.7], [-3.63, -3.58, 18.18], [-5.08, -0.22, 19.41], [-3.62, -3.83, 19.89], [-3.63, -1.03, 19.89], [-5.08, -6.25, 20.21], [-3.62, -5.4, 20.62], [-3.63, -2.44, 20.87], [-5.07, -2.4, 21.81], [-3.61, -5.13, 22.36], [-5.07, -5.09, 23.3], [-5.1, -2.18, 23.49], [-3.64, -1.38, 24.03], [-5.07, -6.57, 24.2], [-5.09, -3.68, 24.34], [-3.65, -7.41, 24.72], [-2.18, -0.23, 6.86], [-6.53, -3.8, 6.68], [-0.73, -1.03, 6.8], [-7.98, -6.21, 6.98], [-6.53, -5.27, 7.39], [-6.53, -2.59, 7.75], [-2.18, -2.32, 8.71], [-6.53, -5.25, 9.14], [-2.18, -5.19, 10.09], [-2.18, -2.2, 10.45], [-0.73, -1.36, 10.89], [-7.98, -6.58, 11.1], [-2.18, -3.79, 11.11], [-6.53, -7.38, 11.6], [-2.18, -4.01, 12.83], [-0.73, -0.0, 13.31], [-6.53, -4.82, 13.33], [-2.18, -2.43, 13.53], [-0.73, -1.59, 13.98], [-6.53, -6.22, 14.35], [-7.98, -6.19, 15.3], [-0.73, -1.41, 15.71], [-2.18, -1.38, 16.65], [-7.98, -6.0, 17.03], [-6.53, -5.17, 17.48], [-2.18, -2.78, 17.68], [-7.98, -7.6, 17.7], [-6.53, -3.58, 18.18], [-2.18, -0.22, 19.41], [-6.53, -3.83, 19.89], [-0.73, -1.03, 19.9], [-7.98, -6.26, 20.2], [-6.53, -5.4, 20.62], [-6.53, -2.43, 20.88], [-2.19, -2.4, 21.82], [-6.54, -5.14, 22.36], [-2.17, -5.08, 23.33], [-2.16, -2.17, 23.5], [-0.72, -1.29, 23.83], [-7.98, -6.49, 24.42], [-2.15, -3.68, 24.39], [-6.49, -7.38, 24.76], [-6.14, -5.43, 38.12], [-3.52, -6.62, 37.69], [-3.55, -0.12, 37.4], [-3.59, -4.47, 35.49], [-6.56, -5.59, 34.98], [-3.64, -6.66, 34.53], [-5.13, -7.22, 32.75], [-3.69, -4.51, 32.28], [-6.6, -5.6, 31.82], [-8.17, -6.2, 30.09], [-5.13, -7.19, 29.7], [-3.65, -4.45, 28.96], [-5.28, -5.28, 27.35], [-3.63, -2.91, 26.16], [-2.89, -0.15, 27.06], [-1.79, -1.63, 38.12], [-4.97, -2.82, 37.69], [-2.1, -3.92, 37.4], [-5.04, -0.67, 35.49], [-2.2, -1.79, 34.98], [-5.09, -2.86, 34.53], [-6.58, -3.42, 32.75], [-5.14, -0.71, 32.28], [-2.25, -1.8, 31.82], [-3.84, -2.39, 30.12], [-6.61, -3.46, 29.49], [-5.12, -0.76, 28.91], [-0.69, -1.31, 26.84], [-8.1, -6.14, 27.02], [-6.48, -3.68, 25.85]], "relaxed_positions_A": [[-5.08, -0.23, 6.86], [-3.63, -3.8, 6.68], [-3.63, -1.03, 6.8], [-5.08, -6.21, 6.98], [-3.63, -5.27, 7.39], [-3.63, -2.59, 7.75], [-5.08, -2.32, 8.71], [-3.63, -5.25, 9.14], [-5.08, -5.19, 10.09], [-5.08, -2.2, 10.45], [-3.63, -1.36, 10.89], [-5.08, -6.58, 11.1], [-5.08, -3.79, 11.11], [-3.63, -7.38, 11.6], [-5.08, -4.01, 12.83], [-3.63, 0.0, 13.31], [-3.63, -4.82, 13.33], [-5.08, -2.43, 13.53], [-3.63, -1.59, 13.98], [-3.63, -6.22, 14.35], [-5.08, -6.19, 15.3], [-3.63, -1.41, 15.71], [-5.08, -1.38, 16.65], [-5.08, -6.0, 17.03], [-3.63, -5.17, 17.48], [-5.08, -2.78, 17.68], [-5.08, -7.6, 17.7], [-3.63, -3.58, 18.18], [-5.08, -0.22, 19.41], [-3.63, -3.83, 19.88], [-3.63, -1.03, 19.88], [-5.08, -6.25, 20.18], [-3.62, -5.4, 20.62], [-3.63, -2.44, 20.88], [-5.07, -2.4, 21.82], [-3.61, -5.14, 22.35], [-5.07, -5.11, 23.32], [-5.11, -2.2, 23.52], [-3.65, -1.38, 24.04], [-5.06, -6.59, 24.21], [-5.12, -3.71, 24.34], [-3.63, -7.42, 24.79], [-2.18, -0.23, 6.86], [-6.53, -3.8, 6.68], [-0.73, -1.03, 6.8], [-7.98, -6.21, 6.98], [-6.53, -5.27, 7.39], [-6.53, -2.59, 7.75], [-2.18, -2.32, 8.71], [-6.53, -5.25, 9.14], [-2.18, -5.19, 10.09], [-2.18, -2.2, 10.45], [-0.73, -1.36, 10.89], [-7.98, -6.58, 11.1], [-2.18, -3.79, 11.11], [-6.53, -7.38, 11.6], [-2.18, -4.01, 12.83], [-0.73, 0.0, 13.31], [-6.53, -4.82, 13.33], [-2.18, -2.43, 13.53], [-0.73, -1.59, 13.98], [-6.53, -6.22, 14.35], [-7.98, -6.19, 15.3], [-0.73, -1.41, 15.71], [-2.18, -1.38, 16.65], [-7.98, -6.0, 17.03], [-6.53, -5.17, 17.48], [-2.18, -2.78, 17.68], [-7.98, -7.6, 17.7], [-6.53, -3.58, 18.18], [-2.18, -0.22, 19.41], [-6.53, -3.82, 19.89], [-0.73, -1.03, 19.88], [-7.98, -6.25, 20.17], [-6.53, -5.4, 20.62], [-6.53, -2.43, 20.89], [-2.19, -2.39, 21.82], [-6.54, -5.16, 22.35], [-2.17, -5.08, 23.34], [-2.17, -2.17, 23.52], [-0.73, -1.28, 23.84], [-7.97, -6.49, 24.42], [-2.18, -3.68, 24.35], [-6.49, -7.38, 24.79], [-6.03, -5.46, 38.17], [-3.4, -6.65, 37.75], [-3.44, -0.16, 37.46], [-3.47, -4.51, 35.55], [-6.44, -5.62, 35.03], [-3.52, -6.7, 34.59], [-5.02, -7.25, 32.8], [-3.58, -4.55, 32.33], [-6.49, -5.64, 31.87], [-8.0, -6.22, 30.09], [-5.02, -7.22, 29.73], [-3.63, -4.52, 29.08], [-5.13, -5.35, 27.33], [-3.65, -2.97, 26.18], [-2.89, -0.21, 27.1], [-1.67, -1.67, 38.17], [-4.86, -2.85, 37.75], [-1.99, -3.96, 37.46], [-4.92, -0.71, 35.55], [-2.09, -1.82, 35.03], [-4.98, -2.9, 34.59], [-6.47, -3.46, 32.8], [-5.03, -0.75, 32.33], [-2.13, -1.84, 31.87], [-3.72, -2.42, 30.16], [-6.51, -3.51, 29.55], [-5.02, -0.82, 28.91], [-0.68, -1.35, 26.89], [-8.04, -6.15, 27.05], [-6.53, -3.74, 25.93]], "largest_force_eV_per_A": 0.07}, "notes_on_the_results": {"warnings": ["Alone, the slab of Si₃N₄ has states deep in its gap, as a face that isn't fully reconstructed does. Its bare levels, the dipole and the work may therefore be far from a real surface's, and so may the line-up where the crystals hardly bond."]}, "run_times": ["structure search with the learned potential PET-MAD and D3 (114 atoms): 372 s on 16 vCPUs (AMD EPYC).", "r²SCAN+rVV10 potentials and edges of a bulk crystal in our DFT code (14 atoms): 7 s on 16 vCPUs (AMD EPYC).", "HSE06 band edges of a bulk crystal in our DFT code (14 atoms): 12 s on 16 vCPUs (AMD EPYC).", "r²SCAN+rVV10 relaxation of a slab in our DFT code, 3 runs (30 to 114 atoms): 57 to 338 s each on 16 vCPUs (AMD EPYC).", "r²SCAN+rVV10 single point of a slab in our DFT code, 3 runs (30 to 114 atoms): 29 to 202 s each on 16 vCPUs (AMD EPYC, Intel Xeon)."]}